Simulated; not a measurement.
{"formula": "TlAt5", "space_group": "Cm", "property": "relaxed structure and formation energy", "method": {"name": "r²SCAN+rVV10", "program": "our DFT code", "known_error": "On compounds with a large volume per atom in our tests, it missed measured formation enthalpies by 0.06 eV per atom and volumes by 1.7% on average."}, "notes": ["A learned potential took the relaxation's first steps, and DFT finished it. No distortion of lower symmetry was looked for, except any that an order of spins or orbitals brings, so the crystal may be unstable against one.", "The values with spin–orbit coupling rest on a further run, with no atom moved. All the others leave it out. In our tests on six compounds, our DFT code and VASP differed by 0.01 eV per atom on average in the coupling's effect on the formation energy.", "The hull is built from a list of measured and predicted phases of these elements, in the same method. Most of those were relaxed by a learned potential and then loosely by DFT, which in a few left the potential's cell as it was.", "A label such as At1 counts that element's sites, in the structure's order.", "Nearly all the compounds of At from which the hull is built are copies of like elements' compounds, so a missing competing phase is likelier than usual.", "Spin–orbit coupling, left out unless a result names it, is strong in At. In our r²SCAN tests it raised four astatides' formation energies by 0.2 eV per At atom, lowered KAtF₄'s by as much, and narrowed the astatides' gaps by up to 0.9 eV.", "Astatine has no stable isotope, so this crystal is radioactive.", "Its two gaps alone don't show whether spin–orbit coupling has inverted the bands.", "The gap in r²SCAN+rVV10 is typically 20 to 30% too narrow, by our tests.", "With spin–orbit coupling a gap in r²SCAN+rVV10 is usually too narrow, unless the bands are inverted, so it needn't be nearer the real one than the gap without."], "caution": "Some of these results are doubtful; see the notes after them.", "values": {"formation_energy_eV_per_atom": -0.145, "energy_above_hull_meV_per_atom": 55, "band_gap_eV": 1.28, "gap_is_direct": false, "least_direct_gap_eV": 1.31, "density_g_per_cm3": 7.3, "volume_Å3_per_atom": 47.53, "magnetic_order": "none", "formation_energy_with_spin_orbit_eV_per_atom": -0.09, "band_gap_with_spin_orbit_eV": 0.37, "least_direct_gap_with_spin_orbit_eV": 0.53, "dimensions_of_bonding": 3, "is_polar": true, "nearest_neighbours_Å": {"At–At": 3.03, "Tl–At": 3.46}, "neighbours": {"Tl": "8 At at 3.46 to 3.71 Å", "At1": "2 At at 3.12 and 3.14 Å (80° apart)", "At2": "2 At at 3.03 and 3.14 Å (168° apart) and 1 Tl at 3.71 Å", "At3": "2 At at 3.08 and 3.12 Å (177° apart) and 2 Tl at 3.69 Å", "At4": "1 At at 3.03 Å and 2 Tl at 3.46 Å", "At5": "1 At at 3.08 Å and 3 Tl (2 at 3.48 and 1 at 3.71 Å)"}, "lowest_mixture_of_other_formulas": [{"formula": "TlAt3", "space_group": "Pnma", "share_of_atoms": 0.667, "formation_energy_eV_per_atom": -0.299, "structure_is_by_analogy": true}, {"formula": "At", "share_of_atoms": 0.333}], "energy_above_that_mixture_meV_per_atom": 55}, "structure": {"cell": {"a": 11.872, "b": 4.706, "c": 11.039, "beta": 112.37}, "sites": [["Tl", "2a", 0, 0, 0], ["At", "2a", 0.1202, 0, 0.5283], ["At", "2a", 0.2504, 0, 0.3281], ["At", "2a", 0.3918, 0, 0.7222], ["At", "2a", 0.4254, 0, 0.1869], ["At", "2a", 0.6642, 0, 0.9021]], "relaxed_in": "r²SCAN+rVV10", "before_relaxation": {"source": "a guess, made by putting other elements into another crystal's structure, with its cell estimated from like compounds, by learned potentials and a fit to DFT's volumes", "space_group": "Cm", "cell": {"a": 9.815, "b": 6.206, "c": 11.617, "beta": 105.21}, "sites": [["Tl", "2a", 0, 0, 0], ["At", "2a", 0.0333, 0, 0.5149], ["At", "2a", 0.2053, 0, 0.3175], ["At", "2a", 0.3198, 0, 0.7114], ["At", "2a", 0.3721, 0, 0.1287], ["At", "2a", 0.613, 0, 0.8926]]}}, "notes_on_the_results": {"notes": ["The crystal's relaxation moved far from the starting structure.", "The formation energy is relative to hcp Tl and solid At₂ (a calculated form, as the solid has never been made).", "Another structure of this formula, one built by analogy with a form of TlBr₅, in space group Cm too but 12% larger in volume, lies 24 meV per atom above the crystal.", "No moments survive from a start with parallel spins.", "The band gap is indirect, from the zone-boundary point k = (1, 0, −0.5) to a point near k = (1, 0.33, −0.03). The least direct gap lies at the zone-boundary point k = (1, 0, −0.5). Here k is in the reciprocal axes of the conventional cell."]}, "run_times": {"relaxation_and_ground_state": ["The learned potential PET-MAD, first guess at the structure, which DFT may not use (6 atoms): 24 s on 4 vCPUs (Intel Xeon).", "Our DFT code, r²SCAN+rVV10 single point, 2 runs (6 atoms): 32 s (25 k-points) and 1.7 min (30 k-points, spin-polarised) on 4 vCPUs (Intel Xeon).", "Our DFT code, r²SCAN+rVV10 relaxation, unconverged, 4 runs (6 atoms): from 16 min (32 k-points, 40 steps) to 24 min (32 k-points, 41 steps) on 4 vCPUs (Intel Xeon), summing to 81 min.", "Our DFT code, r²SCAN+rVV10 relaxation (6 atoms, 50 k-points, 37 steps): 22 min on 4 vCPUs (Intel Xeon).", "Our DFT code, r²SCAN+rVV10 relaxation (6 atoms, 128 k-points, 28 steps): 6.0 min on 16 vCPUs (Intel Xeon).", "Our DFT code, r²SCAN+rVV10 single point with band energies (6 atoms, 36 k-points, bands at 88 k-points): 17 s on 16 vCPUs (Intel Xeon).", "Our DFT code, r²SCAN+rVV10 single point with band energies, 2 runs (6 atoms, 36 k-points): 57 s (bands at 30 k-points) and 86 s (bands at 58 k-points) on 4 vCPUs (Intel Xeon).", "Our DFT code, r²SCAN+rVV10+SOC single point with band energies, 2 runs (6 atoms, 25 k-points): 38 s (bands at 12 k-points) and 3.3 min (with a search for the band edges over many further k-points) on 16 vCPUs.", "Together these used 9.9 vCPU-hours."]}}